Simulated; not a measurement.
{"formula": "Ac3Os2O10", "space_group": "C2/m", "property": "magnetic ground state among collinear orders", "method": {"name": "r²SCAN", "program": "dft", "known_error": "On oxides and halides that come out as metals without a U in our tests, it told rightly whether a magnet has a net moment or is an antiferromagnet in 25 of 44, and gave moments to 32 of 38 that have no magnetic order."}, "notes": ["The moments are spins alone, and a site's is that within a sphere whose radius is about 0.4 of its atom's shortest bond. That holds only a third to three quarters of a 4d or 5d ion's spin.", "A label such as O1 counts that element's sites, in the structure's order.", "The values with spin–orbit coupling rest on a further run, with no atom moved and the spins started along c. All the others leave it out.", "Without a U, r²SCAN can turn an insulating oxide or halide with moments into a metal.", "The magnetic orders were compared without spin–orbit coupling, which is strong on Os, and can change which is lowest.", "r²SCAN can give a metal moments that are too large, or that the real one lacks, and can choose the wrong order."], "caution": "Some of these results are doubtful; see the notes after them.", "structure": {"cell": {"a": 8.131, "b": 8.199, "c": 7.07, "beta": 116.61}, "sites": [["Ac", "2a", 0, 0, 0], ["Ac", "4h", 0, 0.2583, 0.5], ["Os", "4i", 0.3664, 0, 0.8237], ["O", "4i", 0.1025, 0, 0.7203], ["O", "4i", 0.3186, 0, 0.5268], ["O", "4i", 0.3653, 0, 0.1054], ["O", "8j", 0.1391, 0.2688, 0.2082]], "relaxed_in": "r²SCAN", "starting_structure": "a guess, made by putting other elements into another crystal's structure, and relaxing or resizing it with learned potentials"}, "values": {"magnetic_order": "antiferromagnetic", "kind_of_order_is_decided_in_this_method": false, "net_moment_μB_per_formula_unit": 0.0, "site_moments_μB": {"Os": [0.54, -0.54], "O1": [0.04, -0.04], "O4": [0.1, -0.1]}, "with_spin_orbit": {"sizes_of_spin_moments_μB": {"Os": 0.5}}, "without_it_on_the_same_k_points": {"sizes_of_spin_moments_μB": {"Os": 0.54}}, "list_of_orders": [{"order": "the ground state's order (spins opposed in all of the Os–Os pairs at 2.42 Å, none at 5.56 Å and none at 5.66 Å)", "energy_meV_per_magnetic_atom": -2.7}, {"order": "parallel spins (0.2 μB on Os)", "energy_meV_per_magnetic_atom": 0}, {"order": "spins opposed in none of the Os–Os pairs at 2.42 Å, none at 5.56 Å and all at 5.66 Å (0.2 μB on Os)", "energy_meV_per_magnetic_atom": 1.6}, {"order": "spins opposed in all of the Os–Os pairs at 2.42 Å, half at 5.56 Å and all at 5.66 Å", "energy_meV_per_magnetic_atom": 4.7}]}, "ground_state": {"method": "r²SCAN", "program": "dft", "energy_above_hull_meV_per_atom": 0}, "notes_on_the_results": {"notes": ["By their coarse meshes of k-points, the list's energies can be several meV off.", "The magnetic order is undecided, since the lowest states are too close to rank with confidence. One of them has a net moment of 1.0 μB per formula unit, and the values are for another. Spins are opposed in all of the Os–Os pairs at 2.47 Å.", "This is the lowest state found from 14 collinear starts. The list's distances and energies, per Os, are from rougher runs with fewer k-points, on the structure relaxed from parallel spins. With the two compared states relaxed and with the full k-points, this state lies 2.0 meV per Os below parallel spins. The list leaves out further states, from +5.3 up."]}}